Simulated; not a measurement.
{"series": "Wet etching by OH⁻, with 4 further water molecules: MH₂ with two M′H₃ groups, one of which leaves", "what_changes": "the elements M and M′", "about": "These values are gathered from the members' own records, and the series may have further members that aren't given here. A pair of members is compared in the methods that have both. The methods disagree on it if two put it in opposite orders, each by more than any stated margin, and it's otherwise too close to tell if one is within that margin. Signs are counted likewise. A percentage is null where the mean size is within the margin. Agreement between methods doesn't show that they're right.", "quantities": [{"quantity": "the free-energy barrier at 25 °C, in kJ/mol, as the largest rise from the separate reactants, their complex or an intermediate", "methods_and_checks": ["Each cluster is a free molecule, whose name gives the bond that breaks after a dash, or as atoms 1 and 2 of its SMILES, and one step's rate isn't a film's etch rate. The functionals' values are def2-TZVPD single points by PySCF 2.15.1, in SMD water unless another continuum is named, on B3LYP-D4's structures, which a learned potential proposed, and with B3LYP-D4's vibrations. Any CCSD(T) is Psi4 1.11's DLPNO, with MP2's correction to the basis limit and ωB97M-V's solvation. The separate reactants are the cluster alone, and the etchant with its waters, each at 1 mol/L but for water, which is pure. Every method's barrier is along the path whose top is the lowest found by ωB97M-V, though it may start from a minimum beside that path, and every method's highest free energy is on that same path, which needn't be the lowest by the other methods. These calculations missed their check against measurements. ωB97M-V's barriers are 13 kJ/mol (17%) off on average for molecules in water, and order 49 of 53 clearly different pairs rightly, but its differences are about as far off as the measured ones are large. Against films' etch rates it's 27 kJ/mol (30%) off for Si, Ge and their compounds, and 44 (54%) too low for metals' oxides. It orders only 24 of 35 clear pairs of films rightly, and wrongly makes nitride faster than silica in dilute HF, and Ge slower than Si in H₂O₂.", "Water's own path also runs in such a bath, so a barrier above water's doesn't mean that this etchant slows the step."], "members": [{"member": "SiH₂(SiH₃)–SiH₃", "note": "Associative.", "ωB97M-V": 54.4, "PBE0-D3(BJ)": 65.5, "r²SCAN-D4": 67.5, "LC-ωPBE-D3(BJ)": 76.5, "CCSD(T)": 67.0, "ωB97M-V in C-PCM": 49.4}, {"member": "SiH₂(GeH₃)–GeH₃", "note": "Associative.", "ωB97M-V": 57.3, "PBE0-D3(BJ)": 57.7, "r²SCAN-D4": 57.9, "LC-ωPBE-D3(BJ)": 62.9, "ωB97M-V in C-PCM": 47.5}, {"member": "GeH₂(SiH₃)–SiH₃", "note": "Direct.", "ωB97M-V": 126.3, "PBE0-D3(BJ)": 126.4, "r²SCAN-D4": 131.6, "LC-ωPBE-D3(BJ)": 137.7, "ωB97M-V in C-PCM": 121.4}, {"member": "GeH₂(GeH₃)–GeH₃", "note": "Direct.", "ωB97M-V": 115.7, "PBE0-D3(BJ)": 109.4, "r²SCAN-D4": 104.1, "LC-ωPBE-D3(BJ)": 124.2, "ωB97M-V in C-PCM": 103.8}], "agreement": {"margin": 4.0, "all methods": {"on_each_member's_sign": {"agree": 4, "disagree": 0}, "on_each_pair's_order": {"agree": 5, "disagree": 0, "too_close_to_tell": 1}}, "PBE0-D3(BJ) against ωB97M-V": {"on_each_member's_sign": {"agree": 4, "disagree": 0}, "on_each_pair's_order": {"agree": 5, "disagree": 0, "too_close_to_tell": 1}, "mean_difference": 1.33, "mean_absolute_difference_as_percent_of_the_mean_size": 5.1, "mean_absolute_difference_in_changes_between_members_as_percent_of_their_mean_size": 19.2}, "r²SCAN-D4 against ωB97M-V": {"on_each_member's_sign": {"agree": 4, "disagree": 0}, "on_each_pair's_order": {"agree": 5, "disagree": 0, "too_close_to_tell": 1}, "mean_difference": 1.85, "mean_absolute_difference_as_percent_of_the_mean_size": 8.7, "mean_absolute_difference_in_changes_between_members_as_percent_of_their_mean_size": 28.7}, "LC-ωPBE-D3(BJ) against ωB97M-V": {"on_each_member's_sign": {"agree": 4, "disagree": 0}, "on_each_pair's_order": {"agree": 5, "disagree": 0, "too_close_to_tell": 1}, "mean_difference": 11.9, "mean_absolute_difference_as_percent_of_the_mean_size": 13.5, "mean_absolute_difference_in_changes_between_members_as_percent_of_their_mean_size": 19.1}, "ωB97M-V in C-PCM against ωB97M-V": {"on_each_member's_sign": {"agree": 4, "disagree": 0}, "on_each_pair's_order": {"agree": 5, "disagree": 0, "too_close_to_tell": 1}, "mean_difference": -7.9, "mean_absolute_difference_as_percent_of_the_mean_size": 8.9, "mean_absolute_difference_in_changes_between_members_as_percent_of_their_mean_size": 9.4}}}, {"quantity": "the path's highest free energy above the separate reactants at 25 °C, in kJ/mol", "methods_and_checks": ["Each cluster is a free molecule, whose name gives the bond that breaks after a dash, or as atoms 1 and 2 of its SMILES, and one step's rate isn't a film's etch rate. The functionals' values are def2-TZVPD single points by PySCF 2.15.1, in SMD water unless another continuum is named, on B3LYP-D4's structures, which a learned potential proposed, and with B3LYP-D4's vibrations. Any CCSD(T) is Psi4 1.11's DLPNO, with MP2's correction to the basis limit and ωB97M-V's solvation. The separate reactants are the cluster alone, and the etchant with its waters, each at 1 mol/L but for water, which is pure. Every method's barrier is along the path whose top is the lowest found by ωB97M-V, though it may start from a minimum beside that path, and every method's highest free energy is on that same path, which needn't be the lowest by the other methods. These calculations missed their check against measurements. ωB97M-V's barriers are 13 kJ/mol (17%) off on average for molecules in water, and order 49 of 53 clearly different pairs rightly, but its differences are about as far off as the measured ones are large. Against films' etch rates it's 27 kJ/mol (30%) off for Si, Ge and their compounds, and 44 (54%) too low for metals' oxides. It orders only 24 of 35 clear pairs of films rightly, and wrongly makes nitride faster than silica in dilute HF, and Ge slower than Si in H₂O₂.", "Water's own path also runs in such a bath, so a barrier above water's doesn't mean that this etchant slows the step."], "members": [{"member": "SiH₂(SiH₃)–SiH₃", "ωB97M-V": 54.4, "PBE0-D3(BJ)": 65.5, "r²SCAN-D4": 67.5, "LC-ωPBE-D3(BJ)": 76.5, "CCSD(T)": 67.0, "ωB97M-V in C-PCM": 49.4}, {"member": "SiH₂(GeH₃)–GeH₃", "ωB97M-V": 57.3, "PBE0-D3(BJ)": 57.7, "r²SCAN-D4": 57.9, "LC-ωPBE-D3(BJ)": 62.9, "ωB97M-V in C-PCM": 47.5}, {"member": "GeH₂(SiH₃)–SiH₃", "ωB97M-V": 126.3, "PBE0-D3(BJ)": 126.4, "r²SCAN-D4": 131.6, "LC-ωPBE-D3(BJ)": 137.7, "ωB97M-V in C-PCM": 121.4}, {"member": "GeH₂(GeH₃)–GeH₃", "ωB97M-V": 115.7, "PBE0-D3(BJ)": 109.4, "r²SCAN-D4": 104.1, "LC-ωPBE-D3(BJ)": 124.2, "ωB97M-V in C-PCM": 103.8}], "agreement": {"margin": 4.0, "all methods": {"on_each_member's_sign": {"agree": 4, "disagree": 0}, "on_each_pair's_order": {"agree": 5, "disagree": 0, "too_close_to_tell": 1}}, "PBE0-D3(BJ) against ωB97M-V": {"on_each_member's_sign": {"agree": 4, "disagree": 0}, "on_each_pair's_order": {"agree": 5, "disagree": 0, "too_close_to_tell": 1}, "mean_difference": 1.33, "mean_absolute_difference_as_percent_of_the_mean_size": 5.1, "mean_absolute_difference_in_changes_between_members_as_percent_of_their_mean_size": 19.2}, "r²SCAN-D4 against ωB97M-V": {"on_each_member's_sign": {"agree": 4, "disagree": 0}, "on_each_pair's_order": {"agree": 5, "disagree": 0, "too_close_to_tell": 1}, "mean_difference": 1.85, "mean_absolute_difference_as_percent_of_the_mean_size": 8.7, "mean_absolute_difference_in_changes_between_members_as_percent_of_their_mean_size": 28.7}, "LC-ωPBE-D3(BJ) against ωB97M-V": {"on_each_member's_sign": {"agree": 4, "disagree": 0}, "on_each_pair's_order": {"agree": 5, "disagree": 0, "too_close_to_tell": 1}, "mean_difference": 11.9, "mean_absolute_difference_as_percent_of_the_mean_size": 13.5, "mean_absolute_difference_in_changes_between_members_as_percent_of_their_mean_size": 19.1}, "ωB97M-V in C-PCM against ωB97M-V": {"on_each_member's_sign": {"agree": 4, "disagree": 0}, "on_each_pair's_order": {"agree": 5, "disagree": 0, "too_close_to_tell": 1}, "mean_difference": -7.9, "mean_absolute_difference_as_percent_of_the_mean_size": 8.9, "mean_absolute_difference_in_changes_between_members_as_percent_of_their_mean_size": 9.4}}}]}